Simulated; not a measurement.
{"series": "Solutes and the host's own atoms diffusing along the coincidence interface of hcp Co(0001) with Ta-terminated WC-type TaN(0001)", "what_changes": "the moving element", "about": "These values are gathered from the members' own records, and the series may have further members that aren't given here. A pair of members is compared in the methods that have both. The methods disagree on it if two put it in opposite orders, each by more than any stated margin, and it's otherwise too close to tell if one is within that margin. Signs are counted likewise. A percentage is null where the mean size is within the margin. Agreement between methods doesn't show that they're right.", "quantities": [{"quantity": "activation energy in the easiest direction, in eV", "methods_and_checks": ["Each activation energy counts from the lowest state in its own cell, so an interface that binds the mover can have a higher one than the crystal and still carry more. H, B, C, N and O were made to travel only as interstitials. Guests weren't tried inside the liner or cap. This sort missed its lab check, of activation energies along wires' interfaces. Differences between liners or caps were off by 0.39 eV, or 128% of their measured size. Real liners and caps are often amorphous, and ours are crystals."], "members": [{"member": "C"}, {"member": "N"}, {"member": "O"}, {"member": "P"}, {"member": "S"}, {"member": "Co's own atoms"}, {"member": "Cu"}, {"member": "W"}]}, {"quantity": "segregation energy of the lowest state, in eV (negative where it's bound)", "methods_and_checks": ["Each activation energy counts from the lowest state in its own cell, so an interface that binds the mover can have a higher one than the crystal and still carry more. H, B, C, N and O were made to travel only as interstitials. Guests weren't tried inside the liner or cap. This sort missed its lab check, of activation energies along wires' interfaces. Differences between liners or caps were off by 0.39 eV, or 128% of their measured size. Real liners and caps are often amorphous, and ours are crystals."], "members": [{"member": "C"}, {"member": "N"}, {"member": "O"}, {"member": "P"}, {"member": "S"}, {"member": "Cu"}, {"member": "W"}]}, {"quantity": "activation energy in the easiest direction less the perfect crystal's, in eV", "methods_and_checks": ["Each activation energy counts from the lowest state in its own cell, so an interface that binds the mover can have a higher one than the crystal and still carry more. H, B, C, N and O were made to travel only as interstitials. Guests weren't tried inside the liner or cap. This sort missed its lab check, of activation energies along wires' interfaces. Differences between liners or caps were off by 0.39 eV, or 128% of their measured size. Real liners and caps are often amorphous, and ours are crystals."], "members": [{"member": "C"}, {"member": "N"}, {"member": "O"}, {"member": "P"}, {"member": "S"}, {"member": "Co's own atoms"}, {"member": "Cu"}, {"member": "W"}]}, {"quantity": "activation energy of that mover's dilute flux in the easiest direction less the perfect crystal's, in eV (with the segregation energy counted)", "methods_and_checks": ["Each activation energy counts from the lowest state in its own cell, so an interface that binds the mover can have a higher one than the crystal and still carry more. H, B, C, N and O were made to travel only as interstitials. Guests weren't tried inside the liner or cap. This sort missed its lab check, of activation energies along wires' interfaces. Differences between liners or caps were off by 0.39 eV, or 128% of their measured size. Real liners and caps are often amorphous, and ours are crystals."], "members": [{"member": "C"}, {"member": "N"}, {"member": "O"}, {"member": "P"}, {"member": "S"}, {"member": "Cu"}, {"member": "W"}]}]}